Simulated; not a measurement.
{"subject": "Diffusion of H as an interstitial along the Σ11 (113)[1-10] symmetric tilt boundary of CoSi2 (fluorite)", "series": ["Interstitials diffusing along the Σ11 (113)[1-10] symmetric tilt boundary of CoSi2 (fluorite), in which the moving element changes", "Diffusion of H as an interstitial along grain boundaries of CoSi2 (fluorite), in which the boundary changes"], "method": "Plane-wave PAW r²SCAN, at a cutoff of 510 eV, with no spin–orbit coupling, zero-point energy, tunnelling or entropy. The periodic cell has 180 sites and one defect, 8.4 Å from its images. Its size is fixed, as are the atoms at its second boundary, 12.1 Å away. The perfect crystal's cell has 96 sites, and meshes that are about as dense. A learned potential proposed the defect's forms and the hops between them, some of several atoms at once, within about 4.5 Å of the boundary. An optimiser of ours then relaxed on r²SCAN's forces the forms that might be lowest, and the forms and saddles of the lowest routes, aiming at 0.03 eV/Å, on 4 k-points and with a Gaussian smearing of 0.25 eV. Those runs had no spin. Hops in which atoms pass from site to site in a ring round the cell, or that take an antisite about half its width from the rest of the defect, were left out. Each relaxed hop was traced from end to end, in steps that move no atom by more than about 0.7 Å, so a short one may have no points but its ends and its top. No frequencies were calculated. Each energy is a single point on 25 k-points, with a search for lower electronic states, extrapolated from a smearing of 0.15 eV. There the program solves a few k-points and interpolates to the rest, and the search's trials take a coarser mesh. The other methods are such single points on r²SCAN's deciding structures, on 25 k-points, scaled to their own volume of CoSi2: PBEsol (480 eV, lengths × 0.9993) and RPBE (480 eV, lengths × 1.0144). Lengths, charges and moments are r²SCAN's. A route is a chain of hops that carries H on without end, at least partly along the named direction, and its migration barrier is its highest point over that defect's lowest form. Each migration barrier counts from the lowest state in its own cell, so where the boundary binds the mover it can have a higher one than the crystal and still carry more.", "known_errors": "In random cases without a gap, a second search, twice as hard and on another potential, changed the easiest direction's value by 0.03 eV on average (2% of the mean value), and by over 0.1 eV in 4 of 32, and the other direction's by 0.02 eV on average (1% of the mean value), and by over 0.1 eV in 3 of 32. In tests, mostly of metals' grain boundaries, a new search in a cell of about twice the area changed the easiest direction's value by 0.15 eV on average (8% of the mean value), and by over 0.1 eV in 7 of 12, and the other direction's by 0.13 eV on average (6% of the mean value), and by over 0.1 eV in 3 of 11. One ordered boundary or interface at 0 K isn't a real one, which is more disordered and has many routes. ", "lab_check": "Too few measurements could be compared to pass or fail our migration barriers in conducting compounds. The mean error of r²SCAN was 1.56 eV for 3 loosely measured activation energies of guests in films of TiN (205% of their size, with all of ours too high). Such measurements disagree widely, and a film may have open gaps between its grains.", "clean_boundary": {"method": "r²SCAN", "crystal": "fluorite", "sigma": 11, "disorientation_deg": 50.48, "energy_J_m2": 1.024, "excess_volume_A": 0.06, "roomiest_hole_radius_A": 2.29, "roomiest_hole_radius_in_the_bulk_A": 2.3, "repeat_in_coincidence_cells": 2, "found_by": "A search of 2,272 trials on interatomic potentials, ranked by the learned PET-MAD, varied the grains' slide, the boundary's number of atoms and its repeat, at the crystal's composition. r²SCAN relaxed the lowest candidates, and this is the lowest of those that ended soundly, or the simplest that ties with it."}, "in_the_perfect_crystal": [{"defect": "H as an interstitial", "searched": {"PET-MAD": {"starts": 19, "forms": 1, "paths": 6}, "r²SCAN": {"forms": 1, "paths": 1, "further_tops_looked_at": 1}}, "forms": [{"form": "A", "H": {"neighbours_A": {"Co": [1.45], "Si": [1.99, 1.99, 2.0, 2.0]}, "next_atom_beyond_those_A": 2.88, "Voronoi_volume_A3": 8.7, "Bader_charge_e": -0.3}, "over_the_lowest_form_eV": {"r²SCAN": 0.0}}], "main_hops": [{"hop": 1, "between_forms": ["A", "A"], "atoms_that_move_A": [["H", 2.69]], "H_at_the_top": {"neighbours_A": {"Si": [1.63, 1.63], "Co": [1.69, 1.83]}, "next_atom_beyond_those_A": 2.85, "Voronoi_volume_A3": 9.1, "Bader_charge_e": -0.67}, "top_over_its_two_ends_eV": {"r²SCAN": [0.2, 0.2]}, "top_over_the_lowest_form_eV": {"r²SCAN": 0.2}}], "lowest_route_in_any_direction": {"hops_in_a_repeat": 2, "repeat_A": 3.76, "highest_hop": 1, "migration_barrier_eV": {"r²SCAN": 0.2, "PBEsol": 0.3, "RPBE": 0.21}}}], "at_the_boundary": [{"defect": "H as an interstitial", "searched": {"PET-MAD": {"starts": 200, "forms": 66, "paths": 657}, "r²SCAN": {"forms": 15, "paths": 12, "further_tops_looked_at": 46}}, "forms": [{"form": "A", "H": {"height_A": 0.1, "neighbours_A": {"Co": [1.52], "Si": [1.78]}, "next_atom_beyond_those_A": 2.41, "Voronoi_volume_A3": 11.7}, "over_the_lowest_form_eV": {"r²SCAN": 0.0}}, {"form": "B", "H": {"height_A": 0.1, "neighbours_A": {"Co": [1.53], "Si": [1.77]}, "next_atom_beyond_those_A": 2.38, "Voronoi_volume_A3": 11.6}, "over_the_lowest_form_eV": {"r²SCAN": 0.04}}, {"form": "C", "H": {"height_A": 0.22, "neighbours_A": {"Co": [1.49], "Si": [1.91, 1.94]}, "next_atom_beyond_those_A": 2.51, "Voronoi_volume_A3": 9.5}, "over_the_lowest_form_eV": {"r²SCAN": 0.08}}, {"form": "D", "H": {"height_A": 0.13, "neighbours_A": {"Co": [1.57, 1.71], "Si": [1.86]}, "next_atom_beyond_those_A": 2.29, "Voronoi_volume_A3": 9.1}, "over_the_lowest_form_eV": {"r²SCAN": 0.16}}, {"form": "E", "H": {"height_A": 2.74, "neighbours_A": {"Co": [1.61, 1.88], "Si": [1.68, 1.77]}, "next_atom_beyond_those_A": 2.7, "Voronoi_volume_A3": 9.0}, "over_the_lowest_form_eV": {"r²SCAN": 0.34}}, {"form": "F", "H": {"height_A": 3.98, "neighbours_A": {"Co": [1.45], "Si": [1.92, 1.99, 2.02, 2.04]}, "next_atom_beyond_those_A": 2.82, "Voronoi_volume_A3": 8.7}, "over_the_lowest_form_eV": {"r²SCAN": 0.6}}, {"form": "G", "H": {"height_A": 3.38, "neighbours_A": {"Co": [1.45], "Si": [1.97, 1.98, 2.03, 2.06]}, "next_atom_beyond_those_A": 2.87, "Voronoi_volume_A3": 8.8}, "over_the_lowest_form_eV": {"r²SCAN": 0.62}}], "main_hops": [{"hop": 1, "between_forms": ["C", "D"], "atoms_that_move_A": [["H", 0.85]], "H_at_the_top": {"height_A": 0.18, "neighbours_A": {"Co": [1.51]}, "next_atom_beyond_those_A": 1.83, "Voronoi_volume_A3": 9.3}, "top_over_its_two_ends_eV": {"r²SCAN": [0.09, 0.02]}, "top_over_the_lowest_form_eV": {"r²SCAN": 0.18}}, {"hop": 2, "between_forms": ["A", "B"], "atoms_that_move_A": [["H", 1.53]], "H_at_the_top": {"height_A": 0.08, "neighbours_A": {"Si": [1.84, 1.84], "Co": [1.85, 1.85]}, "next_atom_beyond_those_A": 2.92, "Voronoi_volume_A3": 11.1}, "top_over_its_two_ends_eV": {"r²SCAN": [0.33, 0.29]}, "top_over_the_lowest_form_eV": {"r²SCAN": 0.33}}, {"hop": 3, "between_forms": ["B", "D"], "atoms_that_move_A": [["H", 2.46]], "H_at_the_top": {"height_A": 0.86, "neighbours_A": {"Co": [1.51], "Si": [1.82, 1.82, 2.15]}, "next_atom_beyond_those_A": 2.63, "Voronoi_volume_A3": 9.7}, "top_over_its_two_ends_eV": {"r²SCAN": [0.65, 0.53]}, "top_over_the_lowest_form_eV": {"r²SCAN": 0.69}}, {"hop": 4, "between_forms": ["F", "E"], "atoms_that_move_A": [["H", 2.95]], "H_at_the_top": {"height_A": 3.65, "neighbours_A": {"Co": [1.53], "Si": [1.67, 1.7]}, "next_atom_beyond_those_A": 2.19, "Voronoi_volume_A3": 9.2}, "top_over_its_two_ends_eV": {"r²SCAN": [0.1, 0.35]}, "top_over_the_lowest_form_eV": {"r²SCAN": 0.7}}, {"hop": 5, "between_forms": ["A", "C"], "atoms_that_move_A": [["H", 3.1]], "H_at_the_top": {"height_A": 0.89, "neighbours_A": {"Co": [1.51], "Si": [1.78, 1.81]}, "next_atom_beyond_those_A": 2.22, "Voronoi_volume_A3": 9.8}, "top_over_its_two_ends_eV": {"r²SCAN": [0.73, 0.64]}, "top_over_the_lowest_form_eV": {"r²SCAN": 0.73}}, {"hop": 6, "between_forms": ["F", "G"], "atoms_that_move_A": [["H", 1.57]], "H_at_the_top": {"height_A": 2.77, "neighbours_A": {"Si": [1.63, 1.66], "Co": [1.69, 1.85]}, "next_atom_beyond_those_A": 2.78, "Voronoi_volume_A3": 9.2}, "top_over_its_two_ends_eV": {"r²SCAN": [0.16, 0.14]}, "top_over_the_lowest_form_eV": {"r²SCAN": 0.76}}, {"hop": 7, "between_forms": ["E", "G"], "atoms_that_move_A": [["H", 2.61]], "H_at_the_top": {"height_A": 3.3, "neighbours_A": {"Co": [1.54], "Si": [1.62, 1.64]}, "next_atom_beyond_those_A": 2.17, "Voronoi_volume_A3": 9.0}, "top_over_its_two_ends_eV": {"r²SCAN": [0.51, 0.24]}, "top_over_the_lowest_form_eV": {"r²SCAN": 0.86}}], "lowest_route_along_[1-10]": {"hops_in_a_repeat": 4, "repeat_A": {"[1-10]": 7.52, "[33-2]": 0.0}, "highest_hop": 5, "migration_barrier_eV": {"r²SCAN": 0.73, "PBEsol": 0.74, "RPBE": 0.69}}, "lowest_route_along_[33-2]": {"hops_in_a_repeat": 3, "repeat_A": {"[1-10]": 1.88, "[33-2]": 6.23}, "highest_hop": 7, "migration_barrier_eV": {"r²SCAN": 0.86, "PBEsol": 0.89, "RPBE": 0.82}}}], "result": {"in the perfect crystal": {"migration_barrier_eV": {"r²SCAN": 0.2, "PBEsol": 0.3, "RPBE": 0.21}}, "along [1-10]": {"migration_barrier_eV": {"r²SCAN": 0.73, "PBEsol": 0.74, "RPBE": 0.69}}, "along [33-2]": {"migration_barrier_eV": {"r²SCAN": 0.86, "PBEsol": 0.89, "RPBE": 0.82}}, "segregation_energy_eV_negative_if_bound": {"r²SCAN": -0.51, "PBEsol": -0.45, "RPBE": -0.49}, "easiest_top_over_the_lowest_state_in_the_perfect_crystal_eV": {"r²SCAN": 0.22, "PBEsol": 0.29, "RPBE": 0.21}, "easiest_direction_less_the_perfect_crystal_eV": {"r²SCAN": 0.52, "PBEsol": 0.44, "RPBE": 0.48}, "agreement": "The methods agree on the sign. In r²SCAN, PBEsol and RPBE the migration barrier is higher along the boundary. They span 0.08 eV, or 15% of the largest.", "with_the_segregation_energy_counted": {"about": "That difference plus the segregation energy is the change in the activation energy of the flux that this defect carries, while it's dilute and in equilibrium with the perfect crystal. A strongly bound one soon fills its sites, and then gains less. Another defect may carry more.", "easiest_direction_less_the_perfect_crystal_eV": {"r²SCAN": 0.02, "PBEsol": -0.02, "RPBE": 0.0}, "agreement": "In r²SCAN, PBEsol and RPBE the difference is within 0.05 eV of zero."}, "log10_rates": {"about": "The common logarithm of (kT/h) exp(−E/kT), per second, with that migration barrier as E. The prefactor is assumed, and entropies and correlation are left out, so it may be off by a few powers of ten. It's for a defect that is already there.", "at_100_C": {"easiest direction": {"r²SCAN": 3.0, "PBEsol": 2.9, "RPBE": 3.6, "spread": 0.7}, "perfect crystal": {"r²SCAN": 10.2, "PBEsol": 8.8, "RPBE": 10.1, "spread": 1.4}}, "at_400_C": {"easiest direction": {"r²SCAN": 7.7, "PBEsol": 7.6, "RPBE": 8.0, "spread": 0.4}, "perfect crystal": {"r²SCAN": 11.6, "PBEsol": 10.9, "RPBE": 11.6, "spread": 0.7}}}}, "structures": {"of": "H as an interstitial, at the boundary, relaxed in r²SCAN", "cell_A": [[9.3966, 6.233, 0.0], [-5.638, 6.233, 0.0], [0.0, 0.0, 24.167]], "boundary_at_z_A": 12.08, "symbols": "Si Si Si Si Si Si Si Si Co Si Si Co Co Si Si Si Si Si Si Si Si Co Si Si Co Co Co Co Si Si Si Si Co Co Si Si Si Si Co Co Si Si Si Si Co Co Si Si Si Si Co Co Si Si Si Si Co Co Si Si Co Si Si Co Co Si Si Si Si Si Si Co Co Si Si Si Si Co Co Si Si Si Si Co Co Si Si Si Si Co Co Si Si Si Si Co Co Si Si Si Si Co Co Co Co Si Si Si Si Co Co Si Si Si Si Co Co Si Si Si Si Co Co Si Si Si Si Co Co Si Si Si Si Co Co Si Si Co Si Si Co Co Si Si Si Si Si Si Co Co Si Si Si Si Co Co Si Si Si Si Co Co Si Si Si Si Co Co Si Si Si Si Co Co Si Si Si Si Co Co H", "lowest_form_A": [[5.77, 3.02, 0.04], [1.75, 3.0, 0.04], [3.74, 4.72, 1.1], [7.53, 4.78, 1.14], [3.75, 0.21, 1.38], [7.53, 0.15, 1.49], [1.9, 6.19, 22.57], [3.75, 0.09, 22.69], [7.51, 2.23, 22.85], [7.52, 4.69, 23.04], [3.75, 4.53, 23.04], [1.81, 0.6, 24.09], [5.7, 0.65, 24.14], [7.65, 9.26, 0.04], [3.63, 9.23, 0.04], [5.62, 10.95, 1.1], [9.41, 11.02, 1.14], [5.63, 6.44, 1.38], [9.41, 6.39, 1.49], [3.78, 12.42, 22.57], [5.63, 6.33, 22.69], [9.39, 8.46, 22.85], [9.4, 10.92, 23.04], [5.63, 10.76, 23.04], [3.69, 6.83, 24.09], [7.58, 6.89, 24.14], [5.64, 4.11, 2.03], [1.87, 4.04, 2.05], [5.64, 1.8, 2.29], [1.88, 1.77, 2.29], [3.77, 3.49, 3.27], [7.51, 3.49, 3.29], [3.76, 1.21, 3.45], [7.52, 1.21, 3.48], [1.88, 5.19, 4.05], [5.64, 5.2, 4.05], [1.88, 0.64, 4.72], [5.63, 0.66, 4.74], [3.76, 4.63, 5.25], [7.52, 4.64, 5.26], [3.76, 2.32, 5.54], [7.52, 2.33, 5.55], [1.88, 4.05, 6.42], [5.64, 4.06, 6.44], [1.88, 1.74, 6.72], [5.64, 1.77, 6.76], [3.75, 5.74, 7.24], [7.53, 5.74, 7.25], [7.52, 1.19, 7.95], [3.75, 1.19, 7.94], [5.64, 5.18, 8.51], [1.87, 5.17, 8.49], [1.88, 2.85, 8.67], [5.64, 2.89, 8.74], [7.45, 4.61, 9.68], [3.81, 4.57, 9.6], [7.56, 2.32, 10.01], [3.73, 2.27, 10.0], [7.5, 0.05, 10.47], [5.68, 6.2, 10.55], [1.92, 4.02, 10.78], [1.88, 1.55, 10.95], [5.64, 1.71, 10.95], [7.6, 5.68, 12.01], [3.84, 5.52, 12.1], [3.64, 3.16, 12.12], [7.67, 3.26, 12.12], [5.65, 1.52, 13.19], [1.86, 1.46, 13.22], [5.69, 6.08, 13.54], [1.89, 6.08, 13.58], [3.75, 2.13, 14.12], [7.54, 2.19, 14.13], [3.74, 4.42, 14.44], [7.52, 4.47, 14.38], [5.64, 2.75, 15.36], [1.89, 2.75, 15.38], [5.64, 5.03, 15.56], [1.87, 5.03, 15.58], [7.52, 1.05, 16.14], [3.76, 1.05, 16.15], [7.51, 5.6, 16.82], [3.76, 5.59, 16.84], [5.64, 1.62, 17.34], [1.88, 1.61, 17.35], [5.64, 3.92, 17.64], [1.88, 3.91, 17.65], [7.52, 2.19, 18.52], [3.76, 2.18, 18.53], [7.52, 4.5, 18.82], [3.76, 4.48, 18.86], [5.64, 0.51, 19.34], [1.87, 0.5, 19.34], [1.87, 5.05, 20.04], [5.64, 5.05, 20.04], [3.76, 1.06, 20.59], [7.52, 1.07, 20.59], [7.51, 3.38, 20.76], [3.76, 3.35, 20.83], [1.95, 1.62, 21.77], [5.56, 1.65, 21.78], [1.85, 3.91, 22.08], [5.66, 3.96, 22.1], [7.52, 10.34, 2.03], [3.75, 10.28, 2.05], [7.52, 8.03, 2.28], [3.76, 8.0, 2.29], [5.65, 9.72, 3.27], [9.38, 9.72, 3.29], [5.64, 7.44, 3.45], [9.39, 7.45, 3.48], [3.76, 11.42, 4.05], [7.52, 11.43, 4.05], [3.76, 6.88, 4.72], [7.51, 6.89, 4.74], [5.64, 10.86, 5.25], [9.39, 10.87, 5.26], [5.64, 8.56, 5.55], [9.39, 8.56, 5.55], [3.76, 10.29, 6.43], [7.52, 10.29, 6.44], [3.76, 7.98, 6.73], [7.52, 8.0, 6.77], [5.63, 11.97, 7.24], [9.4, 11.97, 7.24], [9.4, 7.43, 7.95], [5.63, 7.42, 7.96], [7.51, 11.42, 8.5], [3.76, 11.41, 8.51], [3.77, 9.1, 8.68], [7.52, 9.14, 8.74], [9.34, 10.86, 9.68], [5.72, 10.84, 9.69], [9.43, 8.58, 10.0], [5.62, 8.54, 10.01], [9.37, 6.3, 10.48], [7.53, 12.38, 10.61], [3.76, 10.26, 10.77], [3.78, 7.77, 10.96], [7.53, 7.97, 10.96], [9.49, 11.88, 12.01], [5.58, 11.83, 12.06], [5.52, 9.47, 12.12], [9.54, 9.49, 12.12], [7.54, 7.78, 13.18], [3.76, 7.68, 13.22], [7.53, 12.26, 13.46], [3.75, 12.33, 13.57], [5.64, 8.39, 14.12], [9.41, 8.44, 14.14], [5.64, 10.69, 14.37], [9.39, 10.71, 14.38], [7.51, 8.99, 15.37], [3.77, 8.99, 15.38], [7.51, 11.27, 15.54], [3.76, 11.27, 15.57], [9.4, 7.29, 16.14], [5.64, 7.28, 16.14], [9.39, 11.83, 16.82], [5.64, 11.82, 16.83], [7.52, 7.85, 17.34], [3.76, 7.84, 17.34], [7.51, 10.16, 17.64], [3.76, 10.15, 17.64], [9.39, 8.42, 18.52], [5.64, 8.42, 18.53], [9.39, 10.73, 18.82], [5.64, 10.71, 18.85], [7.52, 6.74, 19.33], [3.75, 6.74, 19.34], [3.76, 11.29, 20.04], [7.52, 11.29, 20.04], [5.64, 7.29, 20.59], [9.4, 7.3, 20.59], [9.39, 9.62, 20.76], [5.64, 9.58, 20.83], [3.83, 7.86, 21.77], [7.44, 7.88, 21.78], [3.73, 10.14, 22.08], [7.54, 10.19, 22.1], [4.89, 4.42, 11.99]], "top_of_the_easiest_route_A": [[5.77, 3.02, 0.04], [1.75, 3.0, 0.04], [3.74, 4.72, 1.1], [7.53, 4.78, 1.14], [3.75, 0.21, 1.38], [7.53, 0.15, 1.49], [1.9, 6.19, 22.57], [3.75, 0.09, 22.69], [7.51, 2.23, 22.85], [7.52, 4.69, 23.04], [3.75, 4.53, 23.04], [1.81, 0.6, 24.09], [5.7, 0.65, 24.14], [7.65, 9.26, 0.04], [3.63, 9.23, 0.04], [5.62, 10.95, 1.1], [9.41, 11.02, 1.14], [5.63, 6.44, 1.38], [9.41, 6.39, 1.49], [3.78, 12.42, 22.57], [5.63, 6.33, 22.69], [9.39, 8.46, 22.85], [9.4, 10.92, 23.04], [5.63, 10.76, 23.04], [3.69, 6.83, 24.09], [7.58, 6.89, 24.14], [5.64, 4.11, 2.03], [1.87, 4.05, 2.05], [5.64, 1.8, 2.28], [1.88, 1.77, 2.28], [3.77, 3.49, 3.27], [7.5, 3.49, 3.29], [3.76, 1.21, 3.45], [7.51, 1.22, 3.48], [1.88, 5.2, 4.04], [5.64, 5.2, 4.05], [1.88, 0.65, 4.72], [5.63, 0.66, 4.74], [3.76, 4.63, 5.24], [7.52, 4.64, 5.25], [3.76, 2.33, 5.54], [7.51, 2.34, 5.55], [1.88, 4.06, 6.42], [5.64, 4.07, 6.43], [1.88, 1.75, 6.72], [5.63, 1.77, 6.76], [3.75, 5.74, 7.24], [7.53, 5.75, 7.24], [7.52, 1.2, 7.94], [3.75, 1.2, 7.94], [5.64, 5.2, 8.48], [1.87, 5.18, 8.49], [1.88, 2.86, 8.66], [5.63, 2.91, 8.73], [7.44, 4.64, 9.67], [3.84, 4.6, 9.66], [7.54, 2.36, 9.98], [3.73, 2.27, 10.0], [7.49, 0.08, 10.45], [5.65, 6.18, 10.57], [1.89, 4.02, 10.75], [1.87, 1.54, 10.94], [5.65, 1.72, 10.95], [7.58, 5.65, 12.01], [3.69, 5.69, 11.87], [3.58, 3.12, 12.1], [7.64, 3.26, 12.12], [5.65, 1.53, 13.18], [1.86, 1.44, 13.21], [5.66, 6.06, 13.48], [1.86, 6.12, 13.58], [3.75, 2.1, 14.13], [7.53, 2.21, 14.13], [3.77, 4.29, 14.68], [7.52, 4.48, 14.38], [5.66, 2.72, 15.38], [1.86, 2.73, 15.39], [5.64, 5.03, 15.55], [1.88, 5.03, 15.58], [7.52, 1.05, 16.14], [3.76, 1.03, 16.16], [7.52, 5.6, 16.82], [3.77, 5.61, 16.88], [5.64, 1.61, 17.35], [1.88, 1.6, 17.36], [5.64, 3.92, 17.65], [1.88, 3.91, 17.66], [7.52, 2.19, 18.52], [3.76, 2.18, 18.54], [7.52, 4.5, 18.82], [3.76, 4.48, 18.86], [5.65, 0.51, 19.34], [1.87, 0.5, 19.34], [1.87, 5.05, 20.04], [5.65, 5.05, 20.05], [3.76, 1.05, 20.6], [7.52, 1.07, 20.6], [7.51, 3.39, 20.76], [3.76, 3.34, 20.83], [1.95, 1.62, 21.77], [5.56, 1.64, 21.78], [1.85, 3.91, 22.08], [5.66, 3.96, 22.1], [7.52, 10.34, 2.03], [3.75, 10.28, 2.05], [7.52, 8.03, 2.28], [3.76, 8.0, 2.29], [5.65, 9.72, 3.27], [9.38, 9.73, 3.28], [5.64, 7.45, 3.45], [9.39, 7.45, 3.48], [3.76, 11.43, 4.04], [7.52, 11.44, 4.05], [3.76, 6.88, 4.72], [7.51, 6.9, 4.74], [5.64, 10.87, 5.25], [9.39, 10.87, 5.25], [5.64, 8.56, 5.54], [9.39, 8.57, 5.55], [3.76, 10.3, 6.42], [7.51, 10.3, 6.44], [3.76, 7.99, 6.72], [7.52, 8.01, 6.76], [5.63, 11.98, 7.24], [9.4, 11.98, 7.24], [9.4, 7.44, 7.94], [5.63, 7.44, 7.95], [7.52, 11.43, 8.5], [3.76, 11.42, 8.5], [3.76, 9.11, 8.66], [7.52, 9.14, 8.73], [9.33, 10.86, 9.67], [5.71, 10.85, 9.68], [9.43, 8.57, 10.0], [5.62, 8.54, 9.99], [9.36, 6.3, 10.48], [7.53, 12.38, 10.6], [3.76, 10.26, 10.76], [3.76, 7.84, 10.92], [7.52, 7.96, 10.95], [9.47, 11.88, 12.01], [5.57, 11.82, 12.05], [5.51, 9.46, 12.11], [9.54, 9.49, 12.12], [7.53, 7.76, 13.18], [3.75, 7.7, 13.2], [7.53, 12.25, 13.46], [3.74, 12.32, 13.57], [5.63, 8.38, 14.11], [9.41, 8.43, 14.13], [5.64, 10.68, 14.37], [9.4, 10.7, 14.38], [7.51, 8.98, 15.36], [3.77, 8.99, 15.37], [7.51, 11.26, 15.54], [3.76, 11.27, 15.57], [9.39, 7.28, 16.14], [5.64, 7.28, 16.14], [9.39, 11.83, 16.82], [5.64, 11.82, 16.83], [7.52, 7.85, 17.34], [3.76, 7.85, 17.35], [7.51, 10.15, 17.64], [3.76, 10.15, 17.64], [9.39, 8.42, 18.52], [5.64, 8.42, 18.53], [9.4, 10.73, 18.82], [5.64, 10.71, 18.85], [7.52, 6.74, 19.34], [3.75, 6.74, 19.34], [3.76, 11.29, 20.04], [7.52, 11.28, 20.04], [5.64, 7.29, 20.59], [9.4, 7.3, 20.6], [9.39, 9.62, 20.76], [5.64, 9.58, 20.83], [3.83, 7.86, 21.77], [7.44, 7.88, 21.79], [3.73, 10.14, 22.08], [7.54, 10.19, 22.1], [3.44, 4.68, 12.98]]}, "run_times": ["search for forms and paths on the learned potential PET-MAD (181 atoms): 9,481 s on 16 vCPUs (Intel Xeon).", "r²SCAN relaxations of forms, paths and saddles in the DFT code, 73 runs (97 to 181 atoms): 104 to 4,558 s each on 8 vCPUs (AMD EPYC, Intel Xeon).", "search for forms and paths on the learned potential PET-MAD, 14 runs (97 to 181 atoms): 4 to 1,994 s each on 8 vCPUs (AMD EPYC, Intel Xeon).", "r²SCAN single point, with a search for lower electronic states, in the DFT code, 15 runs (180 to 181 atoms): 59 to 103 s each on one H100.", "PBEsol stresses of the perfect crystal, for its lattice, in the DFT code (3 atoms): 6 s on 16 vCPUs (AMD EPYC).", "PBEsol single point, with a search for lower electronic states, in the DFT code, 6 runs (180 to 181 atoms): 26 to 44 s each on one H100.", "RPBE stresses of the perfect crystal, for its lattice, in the DFT code (3 atoms): 6 s on 16 vCPUs (AMD EPYC).", "RPBE single point, with a search for lower electronic states, in the DFT code, 6 runs (180 to 181 atoms): 30 to 40 s each on one H100.", "r²SCAN single point, with a search for lower electronic states, in the DFT code, 3 runs (96 to 97 atoms): 340 to 692 s each on 8 vCPUs (AMD EPYC, Intel Xeon).", "PBEsol single point, with a search for lower electronic states, in the DFT code, 3 runs (96 to 97 atoms): 219 to 240 s each on 8 vCPUs (AMD EPYC, Intel Xeon).", "RPBE single point, with a search for lower electronic states, in the DFT code, 3 runs (96 to 97 atoms): 174 to 239 s each on 8 vCPUs (AMD EPYC, Intel Xeon)."]}